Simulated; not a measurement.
{"formula": "Y2ZnBi4", "space_group": "P-4m2", "property": "Bader charges", "method": {"name": "r²SCAN+rVV10, with Bader's analysis of the density", "program": "our DFT code", "known_error": "In our tests on over 100 crystals, our DFT code's and VASP's mean charges of an element differed by 0.01 e in the median, and by about 0.3 e at most, in perchlorates, where our DFT code's match a calculation with all the electrons."}, "notes": ["Sites are numbered by element in the order of the structure's list, and are given only where an element's atoms differ by 0.05 e or more.", "A Bader charge is not an oxidation state: in a salt it's usually smaller, and in an alloy it also counts how the atoms share the space.", "Our own script averages the atoms' charges, and gives any maximum of the density on a bond between two like atoms of a non-metal or metalloid to those atoms.", "Electrons between the atoms, as in an electride, count as an atom's unless the density has a maximum there.", "The values leave out spin–orbit coupling."], "values": {"mean_charges_e": {"Y": 1.64, "Zn": -0.11, "Bi": -0.79}, "charges_of_unlike_sites_e": {"Bi1": -0.59, "Bi2": -0.6, "Bi3": -0.99}, "mean_basin_volumes_Å3": {"Y": 17.8, "Zn": 18.6, "Bi": 35.5}}, "structure": {"cell": {"a": 4.481, "c": 9.77}, "sites": [["Y", "2g", 0, 0.5, 0.2434], ["Zn", "1a", 0, 0, 0], ["Bi", "1c", 0.5, 0.5, 0.5], ["Bi", "1d", 0, 0, 0.5], ["Bi", "2g", 0, 0.5, 0.8396]], "relaxed_in": "r²SCAN+rVV10", "starting_structure": "a guess, made by putting other elements into another crystal's structure, and relaxing or resizing it with learned potentials"}, "ground_state": {"method": "r²SCAN+rVV10", "program": "our DFT code", "energy_above_hull_meV_per_atom": 69, "magnetic_order": "none"}, "run_times": {"this_property": ["Our DFT code, r²SCAN+rVV10 single point with Bader charges (7 atoms, 432 k-points): 24 s on 4 vCPUs (AMD EPYC)."]}}